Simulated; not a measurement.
{"formula": "BiFeSe", "space_group": "Pbca", "property": "phonon spectrum", "method": {"name": "harmonic phonons by finite displacements in r²SCAN", "program": "The DFT code for the forces and phonopy 4.13 for the interpolation, with our own scripts for the force constants and sums", "known_error": "In our tests on crystals that r²SCAN makes magnetic metals, the highest optical frequency at Γ, without any longitudinal shift, was typically 4% from the measured one and at worst 19% (12 crystals), but it gave a stable ferromagnet (hcp Co) a large imaginary mode in two programs."}, "notes": ["The force constants are from frozen waves at 8 distinct wavevectors, on a superlattice that is at least 13 Å across. The softest waves were calculated again with more k-points.", "The electrons are smeared by 0.15 eV, which weakens any anomaly that comes from the Fermi surface.", "The sums over the modes are given whether or not the crystal survives to each temperature, and leave out anharmonicity, thermal expansion, the electrons' part and the spins' part.", "The k-points can move a metal's low modes far: in our tests a denser mesh raised one by half in one metal, and made a large imaginary one real in another.", "An instability that the Fermi surface causes between the calculated wavevectors could be missed, as could a weak one to a uniform strain.", "The Debye temperature is that of a Debye spectrum with the same mean frequency, and can lie far from the usual one, which rests on the sound waves.", "The dispersion's lines are in the reciprocal axes of the conventional cell, and run from Γ up to the wave that doubles the primitive cell. A point with * is interpolated, which is least sure for the lowest branches, and can make a real mode imaginary.", "Wavevectors q are in the reciprocal axes of the conventional cell.", "The vibrations are calculated without spin–orbit coupling, which can shift them with such heavy atoms.", "The remaining notes are on the crystal's structure and ground state.", "r²SCAN can give a metal moments that are too large, or that the real one lacks, and can choose the wrong order."], "values": {"has_imaginary_modes": false, "highest_frequency_cm-1": 203, "optical_frequencies_at_gamma_cm-1": [38, 39, 41, 44, 44, 53, 56, 62, 62, 63, 66, 68, 68, 68, 69, 74, 75, 78, 78, 80, 80, 86, 86, 87, 96, 100, 101, 103, 104, 110, 111, 112, 119, 119, 121, 122, 126, 141, 142, 146, 147, 147, 151, 152, 153, 173, 175, 176, 177, 178, 178, 181, 182, 185, 187, 188, 189, 190, 194, 194, 194, 196, 196, 199, 199, 199, 201, 201, 202], "frequencies_at_zone_boundary_cm-1": {"q = (0, 0, 1/2)": [21, 21, 23, 23, 40, 40, 46, 46, 49, 49, 62, 62, 62, 62, 63, 63, 70, 70, 73, 73, 78, 78, 79, 79, 86, 86, 99, 99, 100, 100, 102, 102, 106, 106, 116, 116, 121, 121, 124, 124, 141, 141, 147, 147, 150, 150, 152, 152, 174, 174, 177, 177, 179, 179, 180, 180, 186, 186, 188, 188, 191, 191, 196, 196, 196, 196, 197, 197, 201, 201, 201, 201], "q = (0, 1/2, 0)": [39, 39, 42, 42, 52, 52, 54, 54, 58, 58, 61, 61, 66, 66, 67, 67, 70, 70, 74, 74, 79, 79, 80, 80, 88, 88, 100, 100, 102, 102, 103, 103, 106, 106, 116, 116, 117, 117, 121, 121, 139, 139, 146, 146, 151, 151, 154, 154, 175, 175, 176, 176, 176, 176, 177, 177, 189, 189, 190, 190, 191, 191, 192, 192, 197, 197, 199, 199, 199, 199, 201, 201], "q = (1/2, 0, 0)": [40, 40, 45, 45, 52, 52, 56, 56, 58, 58, 61, 61, 66, 66, 67, 67, 69, 69, 69, 69, 77, 77, 78, 78, 87, 87, 91, 91, 99, 99, 100, 100, 104, 104, 110, 110, 116, 116, 119, 119, 146, 146, 150, 150, 151, 151, 153, 153, 173, 173, 175, 175, 176, 176, 179, 179, 188, 188, 189, 189, 193, 193, 193, 193, 196, 196, 197, 197, 201, 201, 203, 203], "q = (0, 1/2, 1/2)": [43, 43, 43, 43, 48, 48, 48, 48, 61, 61, 61, 61, 67, 67, 67, 67, 73, 73, 73, 73, 78, 78, 78, 78, 93, 93, 93, 93, 104, 104, 104, 104, 110, 110, 110, 110, 119, 119, 119, 119, 143, 143, 143, 143, 152, 152, 152, 152, 175, 175, 175, 175, 178, 178, 178, 178, 189, 189, 189, 189, 192, 192, 192, 192, 198, 198, 198, 198, 201, 201, 201, 201], "q = (1/2, 0, 1/2)": [46, 46, 46, 46, 49, 49, 49, 49, 60, 60, 60, 60, 67, 67, 67, 67, 70, 70, 70, 70, 77, 77, 77, 77, 87, 87, 87, 87, 102, 102, 102, 102, 108, 108, 108, 108, 116, 116, 116, 116, 148, 148, 148, 148, 152, 152, 152, 152, 174, 174, 174, 174, 177, 177, 177, 177, 189, 189, 189, 189, 193, 193, 193, 193, 196, 196, 196, 196, 201, 201, 201, 201], "q = (1/2, 1/2, 1/2)": [49, 49, 49, 49, 58, 58, 58, 58, 59, 59, 59, 59, 69, 69, 69, 69, 71, 71, 71, 71, 75, 75, 75, 75, 100, 100, 100, 100, 101, 101, 101, 101, 110, 110, 110, 110, 112, 112, 112, 112, 148, 148, 148, 148, 149, 149, 149, 149, 174, 174, 174, 174, 177, 177, 177, 177, 186, 186, 186, 186, 187, 187, 187, 187, 198, 198, 198, 198, 199, 199, 199, 199], "q = (1/2, 1/2, 0)": [51, 51, 51, 51, 56, 56, 56, 56, 62, 62, 62, 62, 67, 67, 67, 67, 71, 71, 71, 71, 76, 76, 76, 76, 98, 98, 98, 98, 102, 102, 102, 102, 108, 108, 108, 108, 114, 114, 114, 114, 147, 147, 147, 147, 150, 150, 150, 150, 175, 175, 175, 175, 176, 176, 176, 176, 186, 186, 186, 186, 187, 187, 187, 187, 198, 198, 198, 198, 199, 199, 199, 199]}, "dispersion_cm-1": {"(ζ, 0, 0)": {"ζ = 0": [0, 0, 0, 38, 39, 41, 43, 44, 53, 56, 62, 62, 63, 66, 68, 68, 68, 69, 74, 75, 78, 78, 80, 81, 85, 86, 87, 96, 100, 101, 103, 104, 110, 111, 112, 119, 119, 121, 122, 126, 141, 142, 146, 147, 147, 151, 152, 153, 173, 175, 176, 177, 178, 178, 181, 182, 185, 187, 188, 189, 190, 193, 193, 194, 196, 196, 199, 199, 199, 201, 201, 202], "ζ = 1/4*": [22, 25, 42, 43, 46, 47, 50, 51, 51, 56, 57, 61, 63, 67, 67, 67, 69, 70, 73, 76, 77, 78, 78, 79, 83, 86, 93, 96, 97, 98, 98, 102, 105, 110, 111, 113, 119, 119, 120, 125, 142, 146, 147, 150, 151, 152, 152, 152, 173, 173, 174, 176, 177, 177, 178, 180, 186, 188, 189, 190, 191, 193, 194, 194, 195, 196, 198, 198, 200, 201, 202, 202], "ζ = 1/2": [40, 40, 45, 45, 52, 52, 56, 56, 58, 58, 61, 61, 66, 66, 67, 67, 69, 69, 69, 69, 77, 77, 78, 78, 87, 87, 91, 91, 99, 99, 100, 100, 104, 104, 110, 110, 116, 116, 119, 119, 146, 146, 150, 150, 151, 151, 153, 153, 173, 173, 175, 175, 176, 176, 179, 179, 188, 188, 189, 189, 193, 193, 193, 193, 196, 196, 197, 197, 201, 201, 203, 203]}, "(0, ζ, 0)": {"ζ = 0": [0, 0, 0, 38, 39, 41, 43, 44, 53, 56, 62, 62, 63, 66, 68, 68, 68, 69, 74, 75, 78, 78, 80, 81, 85, 86, 87, 96, 100, 101, 103, 104, 110, 111, 112, 119, 119, 121, 122, 126, 141, 142, 146, 147, 147, 151, 152, 153, 173, 175, 176, 177, 178, 178, 181, 182, 185, 187, 188, 189, 190, 193, 193, 194, 196, 196, 199, 199, 199, 201, 201, 202], "ζ = 1/4*": [22, 23, 41, 42, 45, 48, 49, 49, 55, 57, 58, 62, 65, 66, 67, 69, 70, 70, 72, 75, 75, 75, 81, 82, 85, 91, 93, 93, 99, 102, 102, 103, 106, 111, 113, 114, 118, 121, 122, 124, 139, 143, 148, 148, 149, 152, 153, 154, 174, 176, 176, 176, 177, 177, 178, 180, 186, 187, 189, 191, 191, 192, 193, 195, 196, 196, 199, 199, 200, 200, 200, 200], "ζ = 1/2": [39, 39, 42, 42, 52, 52, 54, 54, 58, 58, 61, 61, 66, 66, 67, 67, 70, 70, 74, 74, 79, 79, 80, 80, 88, 88, 100, 100, 102, 102, 103, 103, 106, 106, 116, 116, 117, 117, 121, 121, 139, 139, 146, 146, 151, 151, 154, 154, 175, 175, 176, 176, 176, 176, 177, 177, 189, 189, 190, 190, 191, 191, 192, 192, 197, 197, 199, 199, 199, 199, 201, 201]}, "(0, 0, ζ)": {"ζ = 0": [0, 0, 0, 38, 39, 41, 43, 44, 53, 56, 62, 62, 63, 66, 68, 68, 68, 69, 74, 75, 78, 78, 80, 81, 85, 86, 87, 96, 100, 101, 103, 104, 110, 111, 112, 119, 119, 121, 122, 126, 141, 142, 146, 147, 147, 151, 152, 153, 173, 175, 176, 177, 178, 178, 181, 182, 185, 187, 188, 189, 190, 193, 193, 194, 196, 196, 199, 199, 199, 201, 201, 202], "ζ = 1/4*": [11, 11, 21, 30, 33, 44, 44, 48, 52, 57, 59, 62, 62, 62, 65, 66, 69, 70, 74, 74, 78, 78, 80, 80, 86, 86, 92, 97, 100, 101, 102, 104, 107, 109, 113, 118, 119, 121, 123, 125, 141, 142, 146, 147, 148, 151, 152, 153, 174, 175, 177, 178, 178, 178, 180, 181, 186, 187, 188, 189, 191, 193, 194, 195, 196, 197, 198, 198, 200, 201, 201, 202], "ζ = 1/2": [21, 21, 23, 23, 40, 40, 46, 46, 49, 49, 62, 62, 62, 62, 63, 63, 70, 70, 73, 73, 78, 78, 79, 79, 86, 86, 99, 99, 100, 100, 102, 102, 106, 106, 116, 116, 121, 121, 124, 124, 141, 141, 147, 147, 150, 150, 152, 152, 174, 174, 177, 177, 179, 179, 180, 180, 186, 186, 188, 188, 191, 191, 196, 196, 196, 196, 197, 197, 201, 201, 201, 201]}}, "density_of_states": {"bin_width_cm-1": 20, "percent_of_modes": [0, 2, 12, 19, 7, 14, 2, 11, 11, 19, 4]}, "mean_frequency_cm-1": 123, "mean_frequency_by_element_cm-1": {"Bi": 74, "Fe": 160, "Se": 135}, "debye_temperature_of_the_mean_frequency_K": 236, "widest_gap_cm-1": 19, "branch_groups": [{"branches": 40, "range_cm-1": [0, 126], "kinetic_energy_percent": {"Bi": 56, "Se": 29, "Fe": 15}}, {"branches": 8, "range_cm-1": [138, 154], "kinetic_energy_percent": {"Se": 69, "Fe": 18, "Bi": 14}}, {"branches": 24, "range_cm-1": [173, 203], "kinetic_energy_percent": {"Fe": 68, "Se": 30}}], "zero_point_energy_meV_per_atom": 22.9, "vibrational_free_energy_meV_per_atom": {"50 K": 22, "100 K": 16, "200 K": -10, "298 K": -48, "600 K": -207, "1000 K": -478}, "vibrational_entropy_J_per_K_mol_atoms": {"50 K": 6.5, "100 K": 17.1, "200 K": 31.9, "298 K": 41.3, "600 K": 58.5, "1000 K": 71.1}, "isochoric_heat_capacity_J_per_K_mol_atoms": {"50 K": 11.0, "100 K": 19.0, "200 K": 23.1, "298 K": 24.1, "600 K": 24.7, "1000 K": 24.9}, "isochoric_specific_heat_at_298_K_J_per_g_K": 0.21, "mean_on_site_force_constant_N_per_m": {"Bi": 78, "Fe": 90, "Se": 95}, "rms_displacement_along_one_axis_at_298_K_Å": {"Bi": 0.099, "Fe": 0.099, "Se": 0.097}, "rms_displacement_along_one_axis_at_0_K_Å": {"Bi": 0.035, "Fe": 0.047, "Se": 0.043}, "rms_displacement_by_axis_at_298_K_Å": {"Bi": {"a": 0.096, "b": 0.1, "c": 0.101}, "Fe": {"a": 0.098, "b": 0.098, "c": 0.102}, "Se": {"a": 0.09, "b": 0.093, "c": 0.108}}}, "structure": {"cell": {"a": 6.531, "b": 6.537, "c": 12.654}, "sites": [["Fe", "8c", -0.0195, 0.1865, 0.1498], ["Bi", "8c", 0.1406, 0.6833, 0.5654], ["Se", "8c", 0.1248, 0.0547, 0.3188]], "relaxed_in": "r²SCAN", "starting_structure": "a guess, made by putting other elements into a known structure and scaling its cell"}, "ground_state": {"method": "r²SCAN", "program": "dft", "energy_above_hull_meV_per_atom": 240, "magnetic_order": "antiferromagnetic"}, "notes_on_the_results": {"notes": ["The zone's boundary is listed only where a wave doubles the cell. The softest mode there has 62% of its kinetic energy on Bi, 22% on Se and 15% on Fe, and moves the atoms mostly along b.", "The forces are those of its calculated antiferromagnetic order at 0 K.", "The remaining notes are on the crystal's structure and ground state.", "Another structure of this formula, one built by analogy with a form of FeSbSe, in space group P2_1/c, lies 26 meV per atom below the crystal."]}, "run_times": {"this_property": ["r²SCAN single point, 85 runs (spin-polarised): from 55 s (24 atoms, 64 k-points) to 13 min (48 atoms, 32 k-points) on 16 vCPUs, summing to 7.6 h.", "r²SCAN single point, 10 runs (48 atoms, 96 k-points, spin-polarised): 6.6 to 20 min each on 32 vCPUs, summing to 1.9 h.", "phonopy, phonon spectrum and thermal properties from given force constants (24 atoms): 2 s on 4 vCPUs (AMD EPYC).", "phonopy, phonon density of states from given force constants (24 atoms): 2 s on 4 vCPUs (AMD EPYC).", "phonopy, phonon dispersion from given force constants (24 atoms): 2 s on 4 vCPUs (AMD EPYC).", "Together these used 182 vCPU-hours."]}}